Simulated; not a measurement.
{"series": "Ordered monolayers: R = 1H,1H,2H,2H-perfluorodecyl; bare Ta(110); 2.61 molecules per nm²", "what_changes": "the head", "about": "These values are gathered from the members' own records, and the series may have further members that aren't given here. A pair of members is compared in the methods that have both. The methods disagree on it if two put it in opposite orders, each by more than any stated margin, and it's otherwise too close to tell if one is within that margin. Signs are counted likewise. A percentage is null where the mean size is within the margin. Agreement between methods doesn't show that they're right.", "quantities": [{"quantity": "the energy of the equation, per molecule, in eV", "methods_and_checks": ["Plane-wave PAW DFT in VASP 6.6.1, at 0 K with no vibrations. rev-vdW-DF2 relaxed the structures, and r²SCAN+rVV10, optB88-vdW and BEEF-vdW are single points on those. These calculations missed our marks against measured monolayers, as their changes of work function are off by 69 to 87%, mostly too negative, and their energies are unchecked. A second, harder search of 55 random layers found a packing over 0.1 eV lower for 3 of them, by up to 0.3 eV (16%). It moved their changes of work function, which depend strongly on the packing, by about 0.14 eV (12%) on average, and by up to 1.6 eV."], "members": [{"member": "R–C≡CH → RCC* + ½ H₂", "rev-vdW-DF2": -4.6, "r²SCAN+rVV10": -5.18, "optB88-vdW": -4.84, "BEEF-vdW": -4.31}, {"member": "R–NH₂ → RNH₂*", "rev-vdW-DF2": -1.77, "r²SCAN+rVV10": -2.03, "optB88-vdW": -2.23, "BEEF-vdW": -1.69}, {"member": "R–OH → RO* + ½ H₂", "rev-vdW-DF2": -2.88, "r²SCAN+rVV10": -3.23, "optB88-vdW": -3.36, "BEEF-vdW": -2.79}, {"member": "R–PO(OH)₂ → RPO₃* + H₂", "rev-vdW-DF2": -4.51, "r²SCAN+rVV10": -5.02, "optB88-vdW": -5.06, "BEEF-vdW": -4.33}, {"member": "R–PO(OH)₂ → RPO₃H* + ½ H₂", "rev-vdW-DF2": -3.64, "r²SCAN+rVV10": -4.07, "optB88-vdW": -4.18, "BEEF-vdW": -3.4}, {"member": "R–SH → RS* + ½ H₂", "rev-vdW-DF2": -3.45, "r²SCAN+rVV10": -4.01, "optB88-vdW": -3.83, "BEEF-vdW": -3.25}, {"member": "R–SO₃H → RSO₃* + ½ H₂", "rev-vdW-DF2": -3.13, "r²SCAN+rVV10": -3.55, "optB88-vdW": -3.67, "BEEF-vdW": -3.05}], "agreement": {"margin": 0.1, "all methods": {"on_each_member's_sign": {"agree": 7, "disagree": 0}, "on_each_pair's_order": {"agree": 19, "disagree": 1, "too_close_to_tell": 1}}, "r²SCAN+rVV10 against rev-vdW-DF2": {"on_each_member's_sign": {"agree": 7, "disagree": 0}, "on_each_pair's_order": {"agree": 19, "disagree": 0, "too_close_to_tell": 2}, "mean_difference": -0.444, "mean_absolute_difference_as_percent_of_the_mean_size": 13.0, "mean_absolute_difference_in_changes_between_members_as_percent_of_their_mean_size": 12.0}, "optB88-vdW against rev-vdW-DF2": {"on_each_member's_sign": {"agree": 7, "disagree": 0}, "on_each_pair's_order": {"agree": 20, "disagree": 0, "too_close_to_tell": 1}, "mean_difference": -0.456, "mean_absolute_difference_as_percent_of_the_mean_size": 13.3, "mean_absolute_difference_in_changes_between_members_as_percent_of_their_mean_size": 10.8}, "BEEF-vdW against rev-vdW-DF2": {"on_each_member's_sign": {"agree": 7, "disagree": 0}, "on_each_pair's_order": {"agree": 20, "disagree": 0, "too_close_to_tell": 1}, "mean_difference": 0.166, "mean_absolute_difference_as_percent_of_the_mean_size": 4.8, "mean_absolute_difference_in_changes_between_members_as_percent_of_their_mean_size": 8.6}}}, {"quantity": "the change of work function, in eV", "methods_and_checks": ["Plane-wave PAW DFT in VASP 6.6.1, at 0 K with no vibrations. rev-vdW-DF2 relaxed the structures, and r²SCAN+rVV10, optB88-vdW and BEEF-vdW are single points on those. These calculations missed our marks against measured monolayers, as their changes of work function are off by 69 to 87%, mostly too negative, and their energies are unchecked. A second, harder search of 55 random layers found a packing over 0.1 eV lower for 3 of them, by up to 0.3 eV (16%). It moved their changes of work function, which depend strongly on the packing, by about 0.14 eV (12%) on average, and by up to 1.6 eV."], "members": [{"member": "R–C≡CH → RCC* + ½ H₂", "rev-vdW-DF2": -0.08, "r²SCAN+rVV10": -0.19, "optB88-vdW": -0.05, "BEEF-vdW": 0.01}, {"member": "R–NH₂ → RNH₂*", "rev-vdW-DF2": -1.39, "r²SCAN+rVV10": -1.54, "optB88-vdW": -1.39, "BEEF-vdW": -1.35}, {"member": "R–OH → RO* + ½ H₂", "rev-vdW-DF2": -0.82, "r²SCAN+rVV10": -0.95, "optB88-vdW": -0.81, "BEEF-vdW": -0.76}, {"member": "R–PO(OH)₂ → RPO₃* + H₂", "rev-vdW-DF2": -1.4, "r²SCAN+rVV10": -1.57, "optB88-vdW": -1.36, "BEEF-vdW": -1.31}, {"member": "R–PO(OH)₂ → RPO₃H* + ½ H₂", "rev-vdW-DF2": -0.98, "r²SCAN+rVV10": -1.14, "optB88-vdW": -0.96, "BEEF-vdW": -0.93}, {"member": "R–SH → RS* + ½ H₂", "rev-vdW-DF2": -0.76, "r²SCAN+rVV10": -0.88, "optB88-vdW": -0.74, "BEEF-vdW": -0.69}, {"member": "R–SO₃H → RSO₃* + ½ H₂", "rev-vdW-DF2": -1.73, "r²SCAN+rVV10": -1.92, "optB88-vdW": -1.71, "BEEF-vdW": -1.63}], "agreement": {"margin": 0.3, "all methods": {"on_each_member's_sign": {"agree": 6, "disagree": 0, "too_close_to_tell": 1}, "on_each_pair's_order": {"agree": 16, "disagree": 0, "too_close_to_tell": 5}}, "r²SCAN+rVV10 against rev-vdW-DF2": {"on_each_member's_sign": {"agree": 6, "disagree": 0, "too_close_to_tell": 1}, "on_each_pair's_order": {"agree": 17, "disagree": 0, "too_close_to_tell": 4}, "mean_difference": -0.147, "mean_absolute_difference_as_percent_of_the_mean_size": 14.4, "mean_absolute_difference_in_changes_between_members_as_percent_of_their_mean_size": 5.4}, "optB88-vdW against rev-vdW-DF2": {"on_each_member's_sign": {"agree": 6, "disagree": 0, "too_close_to_tell": 1}, "on_each_pair's_order": {"agree": 17, "disagree": 0, "too_close_to_tell": 4}, "mean_difference": 0.02, "mean_absolute_difference_as_percent_of_the_mean_size": 2.0, "mean_absolute_difference_in_changes_between_members_as_percent_of_their_mean_size": 2.4}, "BEEF-vdW against rev-vdW-DF2": {"on_each_member's_sign": {"agree": 6, "disagree": 0, "too_close_to_tell": 1}, "on_each_pair's_order": {"agree": 16, "disagree": 0, "too_close_to_tell": 5}, "mean_difference": 0.0714, "mean_absolute_difference_as_percent_of_the_mean_size": 7.0, "mean_absolute_difference_in_changes_between_members_as_percent_of_their_mean_size": 4.3}}}]}